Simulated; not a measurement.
{"material": "R3m InSe(0001) on P6₃/mmc MoTe₂(0001)", "family": "junctions of semiconductors and insulators", "design": {"substrate": "MoTe2", "film": "InSe R3m", "fit": 1}, "method": "One abrupt interface between two stoichiometric slabs in vacuum, at 0 K, with the film strained to the substrate. Indices are on the axes of each space group's standard setting. Each crystal was relaxed beforehand in r²SCAN+rVV10 in VASP. The learned potential PET-MAD ranked its faces and endings, and with D3 chose the arrangement, and but for magnetic metals and some other magnets set the film's thinning and inner displacements and each slab's far face, which DFT holds as they are. r²SCAN+rVV10 in our DFT code (PAW, 480 eV, dipole correction) relaxed up to 6 Å on each side of the interface, and the same atoms of each slab alone, for up to three pairs of endings. The values are those of the pair with the highest work of separation less the cost of its two cuts, which is the potential's less what the bare slabs gain in DFT. Band edges are those of the unstrained bulk crystals in HSE06, plus any spin–orbit shift from r²SCAN in VASP, lined up by the atoms' potentials in each slab's middle, and followed to the interface along any field there.", "check_against_measurements": {"summary": "The valence offsets were compared with published measurements on 103 pairs, whatever face was measured, and the conduction offsets on 40, many of them derived from measured gaps. They were 0.91 and 0.93 eV off (root mean square). Half of the valence offsets were within 0.38 eV, but 19 missed by over 1 eV, and the worst by 3.9 eV. Sorted afterwards, those with a face that is said to be made neutral by a partly filled plane, or with a warning of a field, did no better than predicting no change, and those with a gap of over 6 eV were about 1.2 eV off. The work and the dipole are unchecked. About a fifth of the library was added after this comparison: most of its magnets, ordered alloys and semimetals, every crystal of over 24 atoms, and those with Pr, Nd or a noble gas.", "properties": {"valence offset": {"bar": "missed, with a mean error in a change of 0.92 eV, against a bar of 0.35 and 1.76 for predicting no change", "least_change_taken_as_resolved": "0.95 eV"}, "conduction offset": {"bar": "missed, with a mean error in a change of 0.70 eV, against a bar of 0.35 and 1.42 for predicting no change", "least_change_taken_as_resolved": "0.95 eV"}}}, "known_limit": "Our DFT code often warns that a k-mesh, which is shifted off Γ, lacks the crystal's symmetry. For 107 bulk crystals with that warning, the HSE06 gaps were within 0.1 eV of VASP's. Its effect on the slabs is untested.", "warnings": ["Nothing tests how far the two crystals would react in time, or whether this interface could be grown. Other faces, endings or oxygen contents can give very different values."], "substrate": {"formula": "MoTe2", "space_group": "P6_3/mmc", "lattice_lengths_A": [3.546, 3.546, 14.239], "face": "(0001)", "cells_in_the_ending": 1, "outer_planes_before_relaxing": "Te, Mo at 1.8 Å", "on_the_relaxed_bare_face": "each element's outermost atom lies at a depth of 0.0 Å for Te and 1.8 Å for Mo", "hse06_gap_eV": 1.21, "r2scan_rvv10_gap_without_spin_orbit_coupling_eV": 0.9, "spin_orbit_coupling_included": true, "bare_ionisation_energy_eV": 5.14, "bare_electron_affinity_eV": 3.93}, "film": {"formula": "InSe", "space_group": "R3m", "lattice_lengths_A": [4.022, 4.022, 25.297], "face": "(0001)", "cells_in_the_ending": 1, "outer_planes_before_relaxing": "Se, In at 1.3 Å", "on_the_relaxed_bare_face": "each element's outermost atom lies at a depth of 0.0 Å for Se and 1.2 Å for In", "note": "The lattice lengths are the unstrained crystal's, and the bare levels the strained film's.", "hse06_gap_eV": 1.12, "r2scan_rvv10_gap_without_spin_orbit_coupling_eV": 0.8, "spin_orbit_coupling_included": true, "bare_ionisation_energy_eV": 5.71, "bare_electron_affinity_eV": 4.58}, "fit": "3 cells of InSe(0001) on 4 of MoTe₂(0001), with [1-100] along [11-20], in 43.6 Å² and 84 atoms; the film is strained by +1.8% and +1.8% in the plane and −1.2% along its normal", "values": {"valence_offset_eV": -0.46, "conduction_offset_eV": -0.55, "work_of_separation_J_per_m2": 0.24, "shortest_distance_across_A": 3.73, "interface_dipole_eV": 0.1, "alignment": "staggered (type II), with the lower conduction edge in InSe and the higher valence edge in MoTe₂"}, "standard_errors": {}, "definitions": {"valence_offset_eV": "The film's valence edge less the substrate's.", "conduction_offset_eV": "The film's conduction edge less the substrate's.", "work_of_separation_J_per_m2": "The energy to part the interface into two relaxed slabs, with the film still strained.", "shortest_distance_across_A": "The shortest distance between an atom of the substrate and one of the film.", "interface_dipole_eV": "How far joining raises the film's levels against the substrate's, from where a common vacuum level puts them."}, "search": ["the learned potential PET-MAD, with D3's dispersion, relaxed 32 placings, and has a work of separation of 0.29 J/m² for this one", "MoTe₂ ends, before relaxing and in one cell of its face, in Te, Mo at 1.8 Å", "InSe ends, before relaxing and in one cell of its face, in Se, In at 1.3 Å"], "other_endings": [], "bonding": "shortest distance across 3.73 Å (Se–Te, the film's atom first); contacts within 1.17 times their covalent radii and 0.7 Å of both atoms' shortest: none", "structure": {"cell_A": [[7.092, 0.0, 0.0], [-3.546, 6.142, 0.0], [0.0, 0.0, 64.0]], "symbols": "Te Mo Te Te Mo Te Te Mo Te Te Mo Te Te Mo Te Te Mo Te Te Mo Te Te Mo Te Te Mo Te Te Mo Te Te Mo Te Te Mo Te Te Mo Te Te Mo Te Te Mo Te Te Mo Te Se In In Se Se In In Se Se In In Se Se In In Se Se In In Se Se In In Se Se In In Se Se In In Se Se In In Se", "substrate_atoms": 48, "positions_from_the_learned_potential_A": [[1.77, 1.02, 6.88], [-0.01, 2.05, 8.67], [1.77, 1.02, 10.46], [0.0, 2.05, 13.94], [1.77, 1.02, 15.73], [0.0, 2.05, 17.53], [1.77, 1.02, 21.06], [0.0, 2.05, 22.85], [1.77, 1.02, 24.65], [-0.0, 2.05, 28.13], [1.78, 1.04, 29.92], [-0.01, 2.05, 31.71], [-0.0, 4.09, 6.88], [-1.78, 5.12, 8.67], [-0.01, 4.09, 10.46], [-1.77, 5.12, 13.94], [0.0, 4.09, 15.73], [-1.77, 5.12, 17.53], [0.0, 4.09, 21.06], [-1.77, 5.12, 22.85], [0.0, 4.09, 24.65], [-1.76, 5.13, 28.13], [0.01, 4.1, 29.92], [-1.76, 5.14, 31.71], [5.31, 1.02, 6.88], [3.54, 2.05, 8.67], [5.31, 1.02, 10.46], [3.55, 2.05, 13.94], [5.32, 1.02, 15.73], [3.55, 2.05, 17.53], [5.32, 1.02, 21.06], [3.55, 2.05, 22.85], [5.32, 1.02, 24.65], [3.55, 2.05, 28.12], [5.32, 1.02, 29.92], [3.55, 2.05, 31.73], [3.54, 4.09, 6.88], [1.77, 5.12, 8.67], [3.54, 4.09, 10.46], [1.77, 5.12, 13.94], [3.55, 4.09, 15.73], [1.77, 5.12, 17.53], [3.55, 4.09, 21.06], [1.77, 5.12, 22.85], [3.55, 4.09, 24.65], [1.78, 5.12, 28.13], [3.56, 4.1, 29.92], [1.79, 5.11, 31.71], [3.62, 2.17, 57.12], [-1.11, 2.17, 55.89], [-1.11, 2.17, 53.1], [0.07, 0.12, 51.87], [-1.11, 2.17, 48.78], [-2.29, 4.21, 47.55], [-2.29, 4.22, 44.76], [-1.11, 2.17, 43.53], [-2.29, 4.21, 40.45], [0.07, 4.21, 39.22], [0.08, 0.11, 36.42], [-2.3, 4.18, 35.2], [0.08, 4.21, 57.12], [2.44, 4.21, 55.89], [2.44, 4.22, 53.1], [3.62, 2.17, 51.87], [2.43, 4.21, 48.78], [4.8, 0.12, 47.55], [4.8, 0.12, 44.76], [2.44, 4.22, 43.53], [4.8, 0.12, 40.45], [0.07, 0.12, 39.22], [3.62, 2.16, 36.46], [4.8, 0.13, 35.19], [0.08, 0.12, 57.12], [2.44, 0.12, 55.89], [2.44, 0.12, 53.1], [0.07, 4.22, 51.87], [2.43, 0.12, 48.78], [1.25, 2.17, 47.55], [1.25, 2.17, 44.76], [2.44, 0.12, 43.53], [1.25, 2.17, 40.45], [3.62, 2.16, 39.24], [0.08, 4.21, 36.42], [1.28, 2.16, 35.19]], "relaxed_positions_A": [[1.77, 1.02, 6.88], [-0.01, 2.05, 8.67], [1.77, 1.02, 10.46], [0.0, 2.05, 13.94], [1.77, 1.02, 15.73], [0.0, 2.05, 17.53], [1.77, 1.02, 21.06], [0.0, 2.05, 22.85], [1.77, 1.02, 24.65], [-0.0, 2.05, 28.11], [1.78, 1.04, 29.91], [-0.01, 2.05, 31.69], [-0.0, 4.09, 6.88], [-1.78, 5.12, 8.67], [-0.01, 4.09, 10.46], [-1.77, 5.12, 13.94], [0.0, 4.09, 15.73], [-1.77, 5.12, 17.53], [0.0, 4.09, 21.06], [-1.77, 5.12, 22.85], [0.0, 4.09, 24.65], [-1.76, 5.13, 28.11], [0.01, 4.1, 29.9], [-1.76, 5.14, 31.69], [5.31, 1.02, 6.88], [3.54, 2.05, 8.67], [5.31, 1.02, 10.46], [3.55, 2.05, 13.94], [5.32, 1.02, 15.73], [3.55, 2.05, 17.53], [5.32, 1.02, 21.06], [3.55, 2.05, 22.85], [5.32, 1.02, 24.65], [3.55, 2.05, 28.11], [5.32, 1.02, 29.91], [3.55, 2.05, 31.71], [3.54, 4.09, 6.88], [1.77, 5.12, 8.67], [3.54, 4.09, 10.46], [1.77, 5.12, 13.94], [3.55, 4.09, 15.73], [1.77, 5.12, 17.53], [3.55, 4.09, 21.06], [1.77, 5.12, 22.85], [3.55, 4.09, 24.65], [1.78, 5.12, 28.11], [3.56, 4.1, 29.91], [1.79, 5.11, 31.69], [3.63, 2.16, 57.15], [-1.1, 2.16, 55.92], [-1.11, 2.17, 53.13], [0.07, 0.12, 51.9], [-1.11, 2.16, 48.82], [-2.29, 4.21, 47.59], [-2.29, 4.21, 44.79], [-1.11, 2.17, 43.56], [-2.29, 4.21, 40.48], [0.07, 4.21, 39.25], [0.07, 0.12, 36.46], [-2.3, 4.19, 35.25], [0.08, 4.21, 57.15], [2.44, 4.21, 55.92], [2.44, 4.21, 53.13], [3.62, 2.17, 51.9], [2.44, 4.21, 48.82], [4.8, 0.12, 47.59], [4.8, 0.12, 44.79], [2.44, 4.21, 43.56], [4.8, 0.12, 40.48], [0.07, 0.12, 39.26], [3.62, 2.16, 36.5], [4.79, 0.13, 35.24], [0.08, 0.12, 57.15], [2.44, 0.11, 55.92], [2.44, 0.12, 53.13], [0.07, 4.21, 51.9], [2.44, 0.12, 48.82], [1.26, 2.16, 47.59], [1.26, 2.17, 44.79], [2.44, 0.12, 43.56], [1.26, 2.16, 40.48], [3.62, 2.16, 39.27], [0.08, 4.21, 36.46], [1.28, 2.16, 35.24]], "largest_force_eV_per_A": 0.019}, "run_times": ["structure search with the learned potential PET-MAD and D3 (84 atoms): 77 s on 16 vCPUs (Intel Xeon).", "r²SCAN+rVV10 potentials and edges of a bulk crystal in our DFT code, 2 runs (4 to 6 atoms): 4 to 8 s each on 16 vCPUs (AMD EPYC, Intel Xeon).", "HSE06 band edges of a bulk crystal in our DFT code, 2 runs (4 to 6 atoms): 13 to 31 s each on 16 vCPUs (AMD EPYC, Intel Xeon).", "r²SCAN+rVV10 relaxation of a slab in our DFT code, 3 runs (36 to 84 atoms): 33 to 309 s each on 16 vCPUs (AMD EPYC, Intel Xeon).", "r²SCAN+rVV10 single point of a slab in our DFT code, 3 runs (36 to 84 atoms): 30 to 107 s each on 16 vCPUs (AMD EPYC)."]}